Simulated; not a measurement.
{"material": "Fm-3m K₂Se(111) on P-3m1 BaMg₂Sb₂(0001)", "family": "junctions of semiconductors and insulators", "design": {"substrate": "BaMg2Sb2", "film": "K2Se", "fit": 1}, "method": "One abrupt interface between two stoichiometric slabs in vacuum, at 0 K, with the film strained to the substrate. Indices are on the axes of each space group's standard setting. Each crystal was relaxed beforehand in r²SCAN+rVV10 in VASP. The learned potential PET-MAD ranked its faces and endings, and with D3 chose the arrangement, and but for magnetic metals and some other magnets set the film's thinning and inner displacements and each slab's far face, which DFT holds as they are. r²SCAN+rVV10 in our DFT code (PAW, 480 eV, dipole correction) relaxed up to 6 Å on each side of the interface, and the same atoms of each slab alone, for up to three pairs of endings. The values are those of the pair with the highest work of separation less the cost of its two cuts, which is the potential's less what the bare slabs gain in DFT. Band edges are those of the unstrained bulk crystals in HSE06, plus any spin–orbit shift from r²SCAN in VASP, lined up by the atoms' potentials in each slab's middle, and followed to the interface along any field there.", "check_against_measurements": {"summary": "The valence offsets were compared with published measurements on 103 pairs, whatever face was measured, and the conduction offsets on 40, many of them derived from measured gaps. They were 0.91 and 0.93 eV off (root mean square). Half of the valence offsets were within 0.38 eV, but 19 missed by over 1 eV, and the worst by 3.9 eV. Sorted afterwards, those with a face that is said to be made neutral by a partly filled plane, or with a warning of a field, did no better than predicting no change, and those with a gap of over 6 eV were about 1.2 eV off. The work and the dipole are unchecked. About a fifth of the library was added after this comparison: most of its magnets, ordered alloys and semimetals, every crystal of over 24 atoms, and those with Pr, Nd or a noble gas.", "properties": {"valence offset": {"bar": "missed, with a mean error in a change of 0.92 eV, against a bar of 0.35 and 1.76 for predicting no change", "least_change_taken_as_resolved": "0.95 eV"}, "conduction offset": {"bar": "missed, with a mean error in a change of 0.70 eV, against a bar of 0.35 and 1.42 for predicting no change", "least_change_taken_as_resolved": "0.95 eV"}}}, "known_limit": "Our DFT code often warns that a k-mesh, which is shifted off Γ, lacks the crystal's symmetry. For 107 bulk crystals with that warning, the HSE06 gaps were within 0.1 eV of VASP's. Its effect on the slabs is untested.", "warnings": ["Nothing tests how far the two crystals would react in time, or whether this interface could be grown. Other faces, endings or oxygen contents can give very different values."], "caution": "Some of these results are doubtful; see the notes after them.", "substrate": {"formula": "BaMg2Sb2", "space_group": "P-3m1", "lattice_lengths_A": [4.776, 4.776, 8.149], "face": "(0001)", "cells_in_the_ending": 1, "outer_planes_before_relaxing": "Mg, Sb at 0.9 Å", "on_the_relaxed_bare_face": "each element's outermost atom lies at a depth of 0.0 Å for Mg, 0.5 Å for Sb and 2.8 Å for Ba", "hse06_gap_eV": 1.17, "r2scan_rvv10_gap_without_spin_orbit_coupling_eV": 1.16, "spin_orbit_coupling_included": true, "bare_ionisation_energy_eV": 4.18, "bare_electron_affinity_eV": 3.01}, "film": {"formula": "K2Se", "space_group": "Fm-3m", "lattice_lengths_A": [7.636, 7.636, 7.636], "face": "(111)", "cells_in_the_ending": 1, "outer_planes_before_relaxing": "K, Se at 1.1 Å, K at 2.2 Å", "on_the_relaxed_bare_face": "each element's outermost atom lies at a depth of 0.0 Å for K and 1.0 Å for Se", "note": "The lattice lengths are the unstrained crystal's, and the bare levels the strained film's.", "hse06_gap_eV": 2.96, "r2scan_rvv10_gap_without_spin_orbit_coupling_eV": 2.48, "spin_orbit_coupling_included": true, "bare_ionisation_energy_eV": 3.96, "bare_electron_affinity_eV": 1.0}, "fit": "3 cells of K₂Se(111) on 4 of BaMg₂Sb₂(0001), with [11-2] along [11-20], in 79.0 Å² and 105 atoms; the film is strained by +2.1% and +2.1% in the plane and −1.7% along its normal", "values": {"valence_offset_eV": -2.16, "conduction_offset_eV": -0.37, "work_of_separation_J_per_m2": 0.48, "shortest_distance_across_A": 2.6, "interface_dipole_eV": -2.38, "alignment": "staggered (type II), with the lower conduction edge in K₂Se and the higher valence edge in BaMg₂Sb₂"}, "standard_errors": {}, "definitions": {"valence_offset_eV": "The film's valence edge less the substrate's.", "conduction_offset_eV": "The film's conduction edge less the substrate's.", "work_of_separation_J_per_m2": "The energy to part the interface into two relaxed slabs, with the film still strained.", "shortest_distance_across_A": "The shortest distance between an atom of the substrate and one of the film.", "interface_dipole_eV": "How far joining raises the film's levels against the substrate's, from where a common vacuum level puts them."}, "search": ["the learned potential PET-MAD, with D3's dispersion, relaxed 32 placings, and has a work of separation of 0.56 J/m² for this one", "BaMg₂Sb₂ ends, before relaxing and in one cell of its face, in Mg, Sb at 0.9 Å", "K₂Se ends, before relaxing and in one cell of its face, in K, Se at 1.1 Å, K at 2.2 Å"], "other_endings": [], "bonding": "shortest distance across 2.60 Å (Se–Mg, the film's atom first); contacts within 1.17 times their covalent radii and 0.7 Å of both atoms' shortest: Se–Mg 3.8 per nm² at 2.60–2.84 Å, K–Sb 6.3 per nm² at 3.26–3.99 Å, K–Mg 2.5 per nm² at 3.35–3.50 Å", "structure": {"cell_A": [[9.552, 0.0, 0.0], [-4.776, 8.272, 0.0], [0.0, 0.0, 57.6]], "symbols": "Mg Sb Ba Sb Mg Mg Sb Ba Sb Mg Mg Sb Ba Sb Mg Mg Sb Ba Sb Mg Mg Sb Ba Sb Mg Mg Sb Ba Sb Mg Mg Sb Ba Sb Mg Mg Sb Ba Sb Mg Mg Sb Ba Sb Mg Mg Sb Ba Sb Mg Mg Sb Ba Sb Mg Mg Sb Ba Sb Mg K Se K K Se K K Se K K Se K K Se K K Se K K Se K K Se K K Se K K Se K K Se K K Se K K Se K K Se K K Se K", "substrate_atoms": 60, "positions_from_the_learned_potential_A": [[2.38, 1.38, 7.17], [-0.0, 2.76, 7.7], [0.0, 0.0, 10.01], [2.39, 1.38, 12.19], [0.0, 2.76, 13.07], [2.39, 1.38, 15.09], [0.0, 2.76, 15.96], [0.0, 0.0, 18.15], [2.39, 1.38, 20.34], [0.0, 2.76, 21.22], [2.39, 1.38, 23.24], [0.0, 2.76, 24.11], [-0.0, 0.02, 26.36], [2.47, 1.25, 28.71], [0.36, 2.99, 29.69], [-0.0, 5.52, 7.17], [-2.39, 6.89, 7.7], [-2.39, 4.14, 10.01], [0.0, 5.51, 12.19], [-2.39, 6.89, 13.07], [0.0, 5.51, 15.09], [-2.39, 6.89, 15.96], [-2.39, 4.14, 18.15], [0.0, 5.51, 20.34], [-2.39, 6.89, 21.22], [0.0, 5.51, 23.24], [-2.39, 6.89, 24.11], [-2.29, 4.18, 26.34], [-0.23, 5.7, 28.84], [-2.86, 6.66, 29.57], [7.16, 1.38, 7.17], [4.77, 2.76, 7.7], [4.78, 0.0, 10.01], [7.16, 1.38, 12.19], [4.78, 2.76, 13.07], [7.16, 1.38, 15.09], [4.78, 2.76, 15.96], [4.78, -0.0, 18.15], [7.16, 1.38, 20.34], [4.78, 2.76, 21.22], [7.16, 1.38, 23.24], [4.78, 2.76, 24.11], [0.03, 8.22, 26.25], [7.26, 1.41, 28.6], [4.83, 2.83, 28.66], [4.77, 5.52, 7.17], [2.39, 6.89, 7.7], [2.39, 4.14, 10.01], [4.78, 5.51, 12.19], [2.39, 6.89, 13.07], [4.78, 5.51, 15.09], [2.39, 6.89, 15.96], [2.39, 4.14, 18.15], [4.78, 5.51, 20.34], [2.39, 6.89, 21.22], [4.78, 5.51, 23.24], [2.39, 6.89, 24.11], [2.25, 4.17, 26.32], [4.68, 5.46, 28.14], [5.07, 0.06, 29.9], [7.12, 3.44, 50.43], [8.72, 0.69, 49.41], [0.76, 3.45, 48.32], [8.72, 0.69, 46.12], [0.76, 3.45, 45.06], [7.13, 3.44, 44.0], [0.76, 3.44, 41.78], [7.13, 3.45, 40.73], [8.72, 0.69, 39.67], [7.13, 3.44, 37.45], [8.72, 0.69, 36.39], [0.71, 3.43, 35.51], [8.56, 0.62, 33.08], [0.64, 3.36, 32.29], [7.02, 3.56, 31.29], [2.35, 6.2, 50.43], [3.94, 3.44, 49.41], [5.54, 6.21, 48.32], [3.94, 3.44, 46.12], [5.54, 6.2, 45.06], [2.35, 6.2, 44.0], [5.53, 6.2, 41.78], [2.35, 6.2, 40.73], [3.94, 3.44, 39.67], [2.35, 6.2, 37.45], [3.94, 3.45, 36.39], [5.6, 6.24, 35.46], [3.94, 3.7, 33.16], [5.74, 6.34, 32.16], [2.73, 6.21, 30.67], [2.35, 0.69, 50.43], [-0.83, 6.2, 49.41], [5.54, 0.69, 48.32], [-0.83, 6.2, 46.12], [5.54, 0.69, 45.06], [2.35, 0.69, 44.0], [5.53, 0.69, 41.78], [2.35, 0.69, 40.73], [-0.83, 6.2, 39.67], [2.35, 0.69, 37.45], [-0.83, 6.2, 36.39], [5.52, 0.69, 35.55], [-0.64, 6.14, 33.08], [5.45, 0.74, 32.38], [2.35, 0.83, 32.2]], "relaxed_positions_A": [[2.38, 1.38, 7.17], [-0.0, 2.76, 7.7], [0.0, 0.0, 10.01], [2.39, 1.38, 12.19], [0.0, 2.76, 13.07], [2.39, 1.38, 15.09], [0.0, 2.76, 15.96], [0.0, 0.0, 18.15], [2.39, 1.38, 20.34], [0.0, 2.76, 21.22], [2.39, 1.38, 23.24], [0.0, 2.76, 24.11], [-0.01, 0.01, 26.34], [2.47, 1.25, 28.72], [0.36, 3.01, 29.7], [-0.0, 5.52, 7.17], [-2.39, 6.89, 7.7], [-2.39, 4.14, 10.01], [0.0, 5.51, 12.19], [-2.39, 6.89, 13.07], [0.0, 5.51, 15.09], [-2.39, 6.89, 15.96], [-2.39, 4.14, 18.15], [0.0, 5.51, 20.34], [-2.39, 6.89, 21.22], [0.0, 5.51, 23.24], [-2.39, 6.89, 24.11], [-2.29, 4.18, 26.32], [-0.23, 5.71, 28.86], [-2.85, 6.67, 29.56], [7.16, 1.38, 7.17], [4.77, 2.76, 7.7], [4.78, 0.0, 10.01], [7.16, 1.38, 12.19], [4.78, 2.76, 13.07], [7.16, 1.38, 15.09], [4.78, 2.76, 15.96], [4.78, 0.0, 18.15], [7.16, 1.38, 20.34], [4.78, 2.76, 21.22], [7.16, 1.38, 23.24], [4.78, 2.76, 24.11], [0.04, 8.22, 26.23], [7.27, 1.42, 28.62], [4.83, 2.84, 28.67], [4.77, 5.52, 7.17], [2.39, 6.89, 7.7], [2.39, 4.14, 10.01], [4.78, 5.51, 12.19], [2.39, 6.89, 13.07], [4.78, 5.51, 15.09], [2.39, 6.89, 15.96], [2.39, 4.14, 18.15], [4.78, 5.51, 20.34], [2.39, 6.89, 21.22], [4.78, 5.51, 23.24], [2.39, 6.89, 24.11], [2.27, 4.17, 26.29], [4.67, 5.46, 28.15], [5.08, 0.07, 29.92], [7.12, 3.46, 50.5], [8.72, 0.7, 49.49], [0.76, 3.46, 48.4], [8.72, 0.7, 46.19], [0.76, 3.46, 45.14], [7.13, 3.45, 44.08], [0.76, 3.46, 41.86], [7.13, 3.46, 40.8], [8.72, 0.7, 39.74], [7.13, 3.46, 37.52], [8.72, 0.7, 36.46], [0.72, 3.44, 35.51], [8.56, 0.62, 33.08], [0.64, 3.36, 32.33], [7.02, 3.55, 31.3], [2.35, 6.21, 50.5], [3.94, 3.45, 49.49], [5.54, 6.22, 48.4], [3.94, 3.46, 46.19], [5.54, 6.21, 45.14], [2.35, 6.21, 44.08], [5.53, 6.21, 41.86], [2.35, 6.21, 40.8], [3.94, 3.45, 39.74], [2.35, 6.21, 37.52], [3.94, 3.46, 36.46], [5.59, 6.24, 35.45], [3.92, 3.68, 33.15], [5.72, 6.33, 32.2], [2.74, 6.22, 30.67], [2.35, 0.7, 50.5], [-0.83, 6.21, 49.49], [5.54, 0.7, 48.4], [-0.83, 6.21, 46.19], [5.54, 0.7, 45.14], [2.35, 0.7, 44.08], [5.53, 0.7, 41.86], [2.35, 0.7, 40.8], [-0.83, 6.21, 39.74], [2.35, 0.7, 37.52], [-0.83, 6.21, 36.46], [5.52, 0.7, 35.56], [-0.64, 6.14, 33.07], [5.44, 0.74, 32.41], [2.34, 0.82, 32.16]], "largest_force_eV_per_A": 0.051}, "notes_on_the_results": {"warnings": ["The joined cell has rearranged, moving an atom of Mg in BaMg₂Sb₂ by 2.6 Å, and another search could end elsewhere."]}, "run_times": ["structure search with the learned potential PET-MAD and D3 (105 atoms): 130 s on 16 vCPUs (AMD EPYC).", "r²SCAN+rVV10 potentials and edges of a bulk crystal in our DFT code, 2 runs (3 to 5 atoms): 5 to 6 s each on 16 vCPUs (AMD EPYC).", "HSE06 band edges of a bulk crystal in our DFT code, 2 runs (3 to 5 atoms): 8 to 11 s each on 16 vCPUs (AMD EPYC).", "r²SCAN+rVV10 relaxation of a slab in our DFT code, 3 runs (45 to 105 atoms): 21 to 255 s each on 16 vCPUs (Intel Xeon).", "r²SCAN+rVV10 single point of a slab in our DFT code, 3 runs (45 to 105 atoms): 86 to 348 s each on 16 vCPUs (Intel Xeon)."]}